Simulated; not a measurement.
{"material": "amorphous Ge₁₈Si₇Se₇₅", "family": "chalcogenide glasses", "design": {"Ge": 18, "As": 0, "Sb": 0, "Si": 7, "Ga": 0, "chalcogens": {"Se": 100}}, "nominal_atomic_percent": {"Ge": 18, "Si": 7, "Se": 75.0}, "method": "One small cell of this glass, which a learned potential quenched from the melt. r²SCAN-D3 in the DFT code relaxed the atoms without spin, in a cell whose volume the potential had set, and HSE06 was run on the result. A gap lies between a cell's highest filled and lowest empty levels at Γ. The gap without tail states leaves about four orbitals per hundred atoms out of each band. The formation energy is from the elements' crystals, with no correction. The quench is many orders of magnitude faster than any real melt's, and the glass has no hydrogen or pores, so a deposited film may be denser or lighter. This composition may crystallise or unmix when it is really melted. In tests r²SCAN-D3 lowered the potential's resting cells by 20 to 75 meV/atom, so the potential's structures are approximate.", "check_against_measurements": "None of these values has been checked against measurements.", "atoms_in_the_cell": {"Ge": 14, "Se": 60, "Si": 6}, "shows_crystalline_order": false, "formation_energy_ev_per_atom": -0.183, "r2scan_gap_ev": 1.643, "r2scan_gap_without_tail_states_ev": 1.918, "hse06_gap_ev": 2.259, "hse06_gap_without_tail_states_ev": 2.57, "relaxation": {"converged": true, "steps": 11, "energy_change_ev": -1.244, "largest_force_left_ev_per_angstrom": 0.05}, "structure_from_the_learned_potential": {"cubic_cell_side_angstrom": 13.837, "positions_angstrom": {"Ge": [[1.768, 8.281, 3.258], [10.919, 1.491, 3.303], [9.666, 9.141, 5.324], [7.706, 2.694, 8.704], [8.452, 6.238, 0.291], [3.114, 4.696, 3.541], [10.027, 2.992, 0.65], [13.491, 1.15, 5.657], [10.417, 2.707, 6.565], [0.554, 9.791, 0.383], [4.828, 0.778, 2.265], [3.373, 11.18, 8.312], [4.368, 7.824, 10.09], [4.935, 4.419, 10.7]], "Se": [[13.071, 13.412, 7.377], [3.294, 6.715, 2.312], [10.032, 2.162, 8.827], [7.108, 0.598, 12.504], [11.481, 10.691, 5.304], [2.654, 13.717, 2.206], [5.917, 12.639, 13.451], [0.555, 6.031, 5.428], [10.823, 6.455, 0.505], [11.512, 9.314, 11.936], [11.229, 3.748, 2.576], [5.257, 1.841, 4.35], [7.088, 3.8, 6.69], [6.599, 8.282, 9.442], [1.988, 5.078, 12.95], [6.393, 12.878, 1.904], [0.122, 3.425, 10.283], [6.937, 7.244, 1.84], [11.045, 2.602, 12.342], [12.359, 10.201, 7.449], [1.271, 8.268, 5.564], [3.661, 2.395, 10.793], [2.883, 10.359, 2.916], [0.108, 12.129, 0.583], [12.977, 0.316, 3.493], [6.399, 0.704, 8.877], [9.631, 0.931, 5.221], [9.067, 10.044, 0.972], [13.805, 8.799, 12.116], [1.012, 1.456, 13.224], [12.66, 3.313, 6.125], [9.181, 4.68, 6.077], [2.591, 9.348, 9.606], [7.768, 13.483, 10.467], [9.386, 8.228, 7.485], [2.606, 4.967, 5.846], [9.607, 0.796, 1.464], [13.532, 8.406, 2.101], [11.711, 7.98, 7.764], [13.538, 5.143, 13.661], [5.707, 11.374, 7.948], [4.416, 7.706, 12.475], [5.42, 4.045, 3.572], [5.951, 9.114, 7.346], [2.935, 10.004, 0.584], [1.366, 3.331, 2.632], [2.258, 11.321, 6.216], [11.451, 5.9, 10.561], [8.331, 7.324, 12.019], [11.659, 12.141, 0.173], [10.158, 7.516, 3.693], [7.673, 9.997, 4.393], [4.525, 2.425, 0.56], [7.868, 3.956, 0.335], [3.811, 5.738, 9.095], [2.59, 13.22, 9.226], [2.005, 1.233, 5.943], [7.294, 4.174, 10.488], [5.069, 5.491, 12.872], [10.825, 11.121, 2.138]], "Si": [[1.519, 13.248, 7.215], [12.493, 4.293, 11.818], [8.465, 8.688, 2.707], [1.762, 3.111, 11.83], [2.386, 1.898, 1.162], [10.589, 7.219, 12.21]]}}, "structure_relaxed_by_dft": {"cubic_cell_side_angstrom": 13.837, "positions_angstrom": {"Ge": [[1.869, 8.249, 3.329], [10.66, 1.418, 3.255], [10.037, 9.331, 5.462], [7.671, 2.76, 8.729], [8.437, 6.392, 0.46], [3.065, 4.556, 3.685], [9.829, 3.04, 0.735], [13.347, 1.142, 5.572], [10.227, 2.83, 6.423], [0.661, 9.497, 0.271], [4.843, 0.607, 2.275], [3.515, 11.104, 7.893], [4.513, 7.757, 9.788], [4.854, 4.392, 10.736]], "Se": [[13.128, 13.569, 7.498], [3.494, 6.63, 2.619], [10.015, 2.465, 8.753], [6.553, 0.597, 12.31], [11.942, 10.754, 5.549], [2.606, 13.653, 2.294], [5.386, 12.573, 13.238], [0.455, 6.066, 5.568], [10.81, 6.427, 0.634], [11.654, 9.31, 12.061], [11.09, 3.684, 2.649], [5.511, 1.672, 4.331], [6.953, 3.873, 6.749], [6.739, 8.282, 9.272], [1.831, 5.11, 13.038], [6.241, 12.621, 1.56], [13.769, 3.284, 10.407], [7.091, 7.483, 2.088], [10.912, 2.531, 12.518], [12.467, 10.396, 7.825], [1.257, 8.269, 5.607], [3.546, 2.42, 10.914], [2.973, 10.283, 2.826], [0.24, 11.82, 0.579], [12.753, 0.262, 3.436], [6.629, 0.607, 8.65], [9.517, 0.903, 5.28], [9.271, 10.167, 0.973], [0.07, 8.605, 11.967], [0.993, 1.386, 13.284], [12.511, 3.327, 6.012], [8.955, 4.766, 5.916], [2.776, 9.277, 9.225], [7.807, 13.635, 10.518], [9.633, 8.374, 7.596], [2.395, 4.815, 5.938], [9.246, 0.844, 1.44], [13.704, 8.154, 2.053], [11.956, 8.129, 7.929], [13.429, 4.915, 13.803], [5.818, 11.205, 7.359], [4.198, 7.797, 12.133], [5.363, 3.91, 3.689], [6.217, 8.915, 7.078], [3.045, 9.741, 0.538], [1.334, 3.324, 2.613], [2.161, 11.365, 5.962], [11.357, 5.885, 10.69], [8.363, 7.625, 12.247], [11.849, 12.506, 0.461], [10.463, 7.728, 3.769], [8.117, 10.312, 4.424], [4.51, 2.303, 0.634], [7.73, 4.149, 0.542], [3.89, 5.624, 8.983], [2.822, 13.13, 8.925], [1.867, 1.229, 5.678], [7.182, 3.905, 10.747], [4.961, 5.665, 12.777], [10.678, 11.611, 2.276]], "Si": [[1.523, 13.298, 7.052], [12.332, 4.223, 11.924], [8.762, 8.877, 2.766], [1.622, 3.125, 11.947], [2.363, 1.8, 1.22], [10.631, 7.281, 12.333]]}}, "run_times": ["a learned potential's quench at 0.5 K/ps in LAMMPS, 4 melts to a run, 4 runs (400 atoms): 3,760 to 5,550 s each on 4 vCPUs (AMD EPYC, Intel Xeon).", "a learned potential's quench of 6 small cells in LAMMPS (80 atoms): 208 s on 4 vCPUs (AMD EPYC).", "r²SCAN-D3 relaxation, 6 runs (80 atoms): 110 to 383 s each on 16 vCPUs (AMD EPYC, Intel Xeon).", "r²SCAN-D3 single point, 6 runs (80 atoms): 10 to 39 s each on 16 vCPUs (AMD EPYC, Intel Xeon).", "HSE06 single point, 6 runs (80 atoms): 34 to 50 s each on 16 vCPUs (AMD EPYC, Intel Xeon)."]}